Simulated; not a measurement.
{"property": "how strain changes a point defect's energies", "host": "β-Ga2O3", "formula": "Ga2O3", "defect": "C on a site of O paired with Zr on a site of Ga", "symbol": "C_O–Zr_Ga", "method": "Plane-wave PAW DFT, in a supercell of 170 sites with one k-point away from Γ, Gaussian smearing of 0.01 eV and no symmetry, at 0 K and without vibrations, dispersion or spin–orbit coupling. Each charge starts from its own lowest site, structure and spin, which a search of many sites, rebonded shapes and random moves had found in r²SCAN and HSE06, without strain and with an older build. HSE06 relaxed the atoms to 0.005 eV/Å without strain, and to 0.01 at each strain of the series. DD-r²SCAN and r²SCAN each moved the atoms again, without strain. Each method has its own lattice and elastic constants, and its cutoff's middle is 510 eV in HSE06, 570 eV in DD-r²SCAN and 570 eV in r²SCAN. DD-r²SCAN is a dielectric-dependent global hybrid on r²SCAN, whose 26.5% of exact exchange is the inverse of r²SCAN's optical permittivity. G₀W₀ gives only the slope of the host's gap, on r²SCAN's orbitals and lattice and among 4×2×2 k-points, and warned that its gap or screening isn't converged. Each relaxed cell was searched for lower electronic states. A strained one starts from the unstrained structure and magnetic order, so another form may come lower under strain. Dipoles come from the stress less the perfect supercell's, averaged over the defect's own symmetry. Charged formation energies have Kumagai and Oba's correction, with r²SCAN's static permittivity and its slope in the strain. Their dipoles take the band edge's own slope, in place of the program's estimated offset.", "known_error": "Against measurements, and as a share of their mean size, HSE06 missed the volumes of 12 dopants in Si, Ge, GaAs and diamond by 20% on average, the pressure shifts of 16 levels in Si, Ge, GaAs and InP by 19%, and the traceless dipoles of 6 defects in Si and diamond by 26%, with every clear sign right. Most of those levels' shifts are largely the band's own. No other host was checked, and so no oxide or nitride.", "definitions": "Strain and stress are positive in tension. The conventional cell's a lies along x and its b in the plane of x and y, and tensors are listed as xx, yy, zz, yz, xz and xy. The elastic dipole is minus the formation energy's slope in the strain, with the atoms' chemical potentials fixed. The relaxation volume is that energy's slope in the pressure, where 1 Å³ is 6.24 meV/GPa. It's the crystal's change of volume at a fixed number of sites. An atom's listed neighbours are only its nearest, and may leave out bonds that are over about a tenth longer. A charged defect's values depend on where its electrons go, and have the Fermi level tied to the valence band's top unless they name the conduction band. Where a strain splits either edge, dipoles and slopes take its mean, while the series takes the highest valence state and the lowest conduction one. Under biaxial strain the crystal is a film on the named plane with a free face, and under uniaxial stress a bar along the named direction with free sides, both by linear elasticity. The values hold only for the printed form and its copies under the host's symmetry. Any form on an unlike site or along an unlike bond wasn't strained, though it can lie close in energy and have slopes of the other sign.", "notes": ["At the charge +1: In the search this pair lay above its separated parts at every Fermi level, so it isn't bound, and would last only while they can't move.", "By the search it can also take the charge +4 and +5, at which it wasn't strained."], "host_crystal": {"space_group": "C2/m", "a_b_c_Å": {"HSE06": [12.279, 3.042, 5.808], "DD-r²SCAN": [12.163, 3.017, 5.77], "r²SCAN": [12.256, 3.04, 5.809]}, "β_in_HSE06_degrees": 103.8, "volume_per_atom_Å3": {"HSE06": 10.53, "DD-r²SCAN": 10.28, "r²SCAN": 10.51}, "bulk_modulus_GPa": {"HSE06": 181, "DD-r²SCAN": 197, "r²SCAN": 181}, "elastic_constants_in_HSE06_GPa": {"C11": 246, "C12": 127, "C13": 135, "C15": -19, "C22": 357, "C23": 81, "C25": 14, "C33": 358, "C35": 8, "C44": 52, "C46": 18, "C55": 76, "C66": 99}, "band_gap_eV": {"HSE06": 4.19, "DD-r²SCAN": 5.74, "r²SCAN": 3.02}, "gap_under_pressure_meV_per_GPa": {"HSE06": 46.3, "DD-r²SCAN": 44.7, "r²SCAN": 45.0, "G₀W₀": 53.8}, "dipole_to_add_per_unit_charge_for_the_conduction_band_in_HSE06_eV": [8.4, 7.8, 9.0, 0.0, -0.6, 0.0]}, "states": [{"charge": 1, "net_spin_μB": 0, "structure_in_HSE06": {"point_group_within_0.1_Å": "m", "in_words": "One C has 1 O at 1.54 Å, 2 Ga at 1.96 Å and 1 Zr at 2.16 Å, and lies 0.68 Å from a site of O, which in the perfect crystal has 3 neighbours at a mean 1.87 Å. One Zr has 3 O at 2.02 to 2.09 Å, 1 C at 2.16 Å and 2 O at 2.25 Å, and lies 0.18 Å from a site of Ga, which in the perfect crystal has 6 neighbours at a mean 2.00 Å. The host's other largest moves are O by 0.59 Å.", "nearest_atoms_Å": ["C -1.05 0.00 0.25", "Zr 1.05 0.00 -0.25", "O -1.38 0.00 1.75", "Ga -1.93 1.52 -0.62", "Ga -1.93 -1.52 -0.62", "O 1.33 1.68 -1.34", "O 1.33 -1.68 -1.34", "O 2.96 -0.01 0.60", "O 0.90 -1.59 1.33", "O 0.90 1.59 1.33"]}, "Bader_charges_and_volumes_in_HSE06": "C -0.87 e and 11.4 Å³; Zr +2.58 e and 10.3 Å³; the perfect host's Ga +2.01 e and 7.7 Å³; the perfect host's O -1.34 e and 12.4 Å³", "elastic_dipole_eV": {"HSE06": [18.3, 18.2, -0.5, 0.0, 0.1, 0.0], "DD-r²SCAN": [20.0, 20.1, -0.3, 0.0, 0.2, 0.0], "r²SCAN": [17.9, 18.5, -0.8, 0.0, -0.1, 0.0]}, "relaxation_volume_Å3": {"HSE06": 11.6, "DD-r²SCAN": 11.9, "r²SCAN": 11.6}, "relaxation_volume_with_the_Fermi_level_at_the_conduction_band_Å3": {"HSE06": 19.0, "DD-r²SCAN": 19.0, "r²SCAN": 18.8}, "slopes_of_the_formation_energy": {"meV_per_%_of_biaxial_strain": {"(0 0 1)": {"HSE06": -368, "DD-r²SCAN": -403, "r²SCAN": -369}}, "meV_per_%_of_strain_under_uniaxial_stress": {"[1 0 0]": {"HSE06": -131, "DD-r²SCAN": -144, "r²SCAN": -127}}}}, {"charge": -1, "net_spin_μB": 0, "structure_in_HSE06": {"point_group_within_0.1_Å": "1", "in_words": "One Zr has 5 O at 2.01 to 2.29 Å and 1 C at 2.10 Å, and lies 0.15 Å from a site of Ga, which in the perfect crystal has 6 neighbours at a mean 2.00 Å. One C has 3 Ga at 1.87 to 1.98 Å and 1 Zr at 2.10 Å, and lies on a site of O, which in the perfect crystal has 4 neighbours at a mean 2.01 Å.", "nearest_atoms_Å": ["Zr -0.09 -0.73 0.75", "C 0.09 0.73 -0.76", "Ga 1.47 0.69 -2.01", "Ga -1.65 0.73 -1.59", "Ga -0.02 2.22 0.55", "O -0.49 0.76 2.04", "O 1.98 -0.86 1.07", "O -2.05 -1.08 0.08", "O -0.35 -2.53 1.91", "O 0.13 -2.46 -0.74"]}, "Bader_charges_and_volumes_in_HSE06": "Zr +2.59 e and 10.1 Å³; C -1.75 e and 14.0 Å³", "elastic_dipole_eV": {"HSE06": [19.9, 21.4, 18.8, -1.8, -0.2, -0.3], "DD-r²SCAN": [21.7, 23.5, 20.2, -1.6, -0.3, -0.3], "r²SCAN": [20.2, 21.6, 18.3, -1.6, -0.2, -0.2]}, "relaxation_volume_Å3": {"HSE06": 17.7, "DD-r²SCAN": 17.7, "r²SCAN": 17.8}, "relaxation_volume_with_the_Fermi_level_at_the_conduction_band_Å3": {"HSE06": 10.3, "DD-r²SCAN": 10.5, "r²SCAN": 10.6}, "slopes_of_the_formation_energy": {"meV_per_%_of_biaxial_strain": {"(0 0 1)": {"HSE06": -299, "DD-r²SCAN": -324, "r²SCAN": -303}}, "meV_per_%_of_strain_under_uniaxial_stress": {"[1 0 0]": {"HSE06": -75, "DD-r²SCAN": -83, "r²SCAN": -79}}}}], "levels": [{"transition": "(+1/-1)", "notes": ["These charges' lowest forms are different centres, on unlike sites, along unlike axes or with their parts exchanged. So this level and its shifts hold only if the defect can move from one to the other."], "above_the_valence_band_eV": {"HSE06": 3.25, "DD-r²SCAN": 3.97, "r²SCAN": 2.36}, "growth_of_its_distance_from_the_valence_band_meV_per_GPa": {"HSE06": 19, "DD-r²SCAN": 18, "r²SCAN": 19}, "growth_of_its_distance_from_the_conduction_band_meV_per_GPa": {"HSE06": 27, "DD-r²SCAN": 26, "r²SCAN": 26}}], "agreement_of_the_methods": "Each of the defect's volumes and slopes has 3 methods. Of the 10 that aren't close to zero, they agree on every sign, and their range is a median 6% of the largest size. They agree on the order of the charges' volumes.", "series_in_HSE06": {"hydrostatic_pressure": {"volume_change_%": [-1.5, 0.0, 1.5], "pressure_GPa": [2.8, 0.0, -2.63], "band_gap_eV": [4.316, 4.19, 4.065], "charge_+1": {"change_in_formation_energy_meV": [197, 0, -195], "the_same_at_the_conduction_band_meV": [323, 0, -320], "mean_distance_from_C_to_its_1_nearest_O_Å": [1.535, 1.538, 1.541], "mean_distance_from_Zr_to_its_5_nearest_O_Å": [2.123, 2.127, 2.131]}, "charge_-1": {"change_in_formation_energy_meV": [304, 0, -300], "mean_distance_from_Zr_to_its_4_nearest_O_Å": [2.086, 2.091, 2.096], "mean_distance_from_C_to_its_3_nearest_Ga_Å": [1.917, 1.925, 1.933]}, "(+1/-1)_between_different_centres_above_the_valence_band_eV": [3.302, 3.248, 3.196]}, "biaxial_strain_on_(0 0 1)": {"strain_%": [-2.0, -1.0, 0.0, 1.0, 2.0], "stress_GPa": [-7.17, -3.62, 0.0, 3.62, 7.17], "volume_change_per_unit_strain": 1.39, "band_gap_eV": [4.386, 4.293, 4.19, 4.038, 3.861], "rise_of_the_valence_top_beyond_its_mean_slope_meV": [-2, -1, 0, 41, 98], "charge_+1": {"change_in_formation_energy_meV": [764, 374, 0, -321, -617], "the_same_at_the_conduction_band_meV": [960, 477, 0, -473, -946], "mean_distance_from_C_to_its_1_nearest_O_Å": [1.533, 1.536, 1.538, 1.54, 1.54], "mean_distance_from_Zr_to_its_5_nearest_O_Å": [2.115, 2.121, 2.127, 2.133, 2.14]}, "charge_-1": {"change_in_formation_energy_meV": [612, 304, 0, -339, -690], "mean_distance_from_Zr_to_its_4_nearest_O_Å": [2.087, 2.088, 2.091, 2.095, 2.099], "mean_distance_from_C_to_its_3_nearest_Ga_Å": [1.914, 1.919, 1.925, 1.931, 1.938]}, "(+1/-1)_between_different_centres_above_the_valence_band_eV": [3.172, 3.213, 3.248, 3.239, 3.212]}, "uniaxial_stress_along_[1 0 0]": {"strain_%": [-1.0, 0.0, 1.0], "stress_GPa": [-1.6, 0.0, 1.59], "volume_change_per_unit_strain": 0.39, "band_gap_eV": [4.221, 4.19, 4.157], "charge_+1": {"change_in_formation_energy_meV": [134, 0, -126], "the_same_at_the_conduction_band_meV": [164, 0, -159], "mean_distance_from_C_to_its_1_nearest_O_Å": [1.538, 1.538, 1.539], "mean_distance_from_Zr_to_its_5_nearest_O_Å": [2.128, 2.127, 2.126]}, "charge_-1": {"change_in_formation_energy_meV": [78, 0, -76], "mean_distance_from_Zr_to_its_4_nearest_O_Å": [2.089, 2.091, 2.093], "mean_distance_from_C_to_its_3_nearest_Ga_Å": [1.922, 1.925, 1.927]}, "(+1/-1)_between_different_centres_above_the_valence_band_eV": [3.22, 3.248, 3.273]}}, "run_times": ["HSE06 relaxation and search for lower states of the perfect supercell, in the DFT code (170 atoms): 29 s on one H200.", "HSE06 relaxation and search for lower states, in the DFT code, 2 runs (170 atoms): 31 s each on one H100.", "HSE06 relaxations and searches for lower states under strain of the perfect supercell, in the DFT code, 2 runs (170 atoms): 53 to 57 s each on one H200.", "HSE06 relaxations and searches for lower states under strain of the perfect supercell, in the DFT code (170 atoms): 91 s on one H100.", "HSE06 relaxations and searches for lower states under strain, in the DFT code, 2 runs (170 atoms): 202 to 296 s each on one H100.", "DD-r²SCAN relaxation and search for lower states of the perfect supercell, in the DFT code (170 atoms): 42 s on one H200.", "DD-r²SCAN relaxation and search for lower states, in the DFT code, 2 runs (170 atoms): 46 to 71 s each on one H100.", "r²SCAN relaxation and search for lower states of the perfect supercell, in the DFT code (170 atoms): 139 s on 8 vCPUs (AMD EPYC).", "r²SCAN relaxation and search for lower states, in the DFT code, 2 runs (170 atoms): 324 to 333 s each on 8 vCPUs (AMD EPYC 9755)."]}